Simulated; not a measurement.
{"formula": "Na3Sr(BO3)2", "space_group": "P-3m1", "property": "plasma frequency and Fermi velocity", "method": {"name": "r²SCAN", "program": "The DFT code and BoltzTraP2 26.3.1", "known_error": "In our tests on 28 metals, its plasma frequencies missed the measured ones by 13% in the median and were mostly too high, most of all in the magnets Fe and FeSn, at 1.7 and 2.6 times the measured."}, "notes": ["BoltzTraP2 interpolated the bands from 394 irreducible k-points. The sums over the Fermi surface are at 300 K, without spin–orbit coupling. The plasma frequency is Drude's, unscreened. All electrons are taken to have one mean free path λ, which isn't calculated. Correlations that make electrons heavier are left out.", "These are the figures of the magnetic order that is given, and can change much with that order.", "The remaining notes are on the crystal's structure and ground state.", "r²SCAN can give a metal moments that are too large, or that the real one lacks, and can choose the wrong order."], "caution": "The crystal's structure or ground state is in some doubt; see the notes after the results.", "values": {"plasma_frequency_eV": 1.22, "rms_fermi_velocity_1e5_m_per_s": 1.49, "resistivity_times_mean_free_path_1e-16_ohm_m2": 51.1, "lowest_plasma_frequency_eV": 0.24, "highest_plasma_frequency_eV": 1.49, "resistivity_times_mean_free_path_along_best_axis_1e-16_ohm_m2": 34.5, "resistivity_times_mean_free_path_along_worst_axis_1e-16_ohm_m2": null, "spin_polarisation_of_current_percent": -100}, "structure": {"cell": {"a": 5.394, "c": 6.571}, "sites": [["Na", "1a", 0, 0, 0], ["Na", "2d", "1/3", "2/3", 0.1756], ["Sr", "1b", 0, 0, 0.5], ["B", "2d", "1/3", "2/3", 0.7606], ["O", "6i", 0.1873, 0.8127, 0.7655]], "relaxed_in": "r²SCAN", "starting_structure": "a guess, made by putting other elements into a known structure and scaling its cell"}, "ground_state": {"method": "r²SCAN", "program": "dft", "energy_above_hull_meV_per_atom": 112, "magnetic_order": "ferromagnetic", "kind_of_order_is_decided_in_this_method": false}, "notes_on_the_results": {"notes": ["The plasma frequency is 1.49 eV in the ab plane and 0.24 along c, with a root mean square of 1.22.", "The resistivity times λ is 34.5 × 10⁻¹⁶ Ω m² in the ab plane and 1300 along c, with a harmonic mean of 51.1. A product of over 999 isn't given as a value, since it is only rough, and the k-mesh's noise can make it far too low.", "The mean plasma frequency is 0.00 eV for the majority spin and 1.22 eV for the minority spin, which add in squares. In these sums the two spins have 0.00 and 0.36 states per eV and atom. With one relaxation time, the current's spin polarisation is 100%, in favour of the minority spin.", "The remaining notes are on the crystal's structure and ground state.", "The crystal's relaxation moved far from the starting structure.", "The magnetic order is undecided, since a rougher run with opposed spins, which are slight within the atomic spheres, ended near or below parallel spins and wasn't followed up.", "The ground state's Fermi level lies about 0.5 eV below a gap of about 2.8 eV, with 1 hole between them for every 12 atoms. The crystal's carriers and moments are those of holes in its anions' p bands. A functional without exact exchange spreads such holes too far, and so can a hybrid on the same symmetric structure. A real crystal would probably trap them, on single anions or in bonds between two, and not be a magnetic metal."]}, "run_times": {"this_property": ["r²SCAN single point with band energies, 5 runs (12 atoms, 486 k-points, spin-polarised): from 13 s (bands at 320 k-points) to 26 s (bands at 394 k-points) on 16 vCPUs, summing to 95 s.", "BoltzTraP2, band interpolation and Boltzmann transport, 3 runs (12 atoms, 4 bands): from 2 s (60 irreducible k-points) to 3 s (394 irreducible k-points) on 4 vCPUs (Intel Xeon), summing to 7 s.", "Together these used 26 vCPU-minutes."]}}